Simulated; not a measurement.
{"property": "local vibrational modes of a defect", "host": "hafnon, HfSiO₄", "formula": "HfSiO4", "defect": "P on a site of Si paired with an interstitial H", "symbol": "P_Si–H_i", "charge": "-2", "space_group_of_the_host": "I4_1/amd", "series": ["Local modes of an interstitial H paired with another defect, in hafnon, HfSiO₄", "Local modes of P_Si–H_i in hafnon, HfSiO₄, by charge", "Local modes of P_Si–H_i(-2) across hosts"], "method": "Every value is calculated by DFT, and not measured, in the plane-wave PAW program VASP 6.6.1, and is in the meta-GGA r²SCAN unless it's under another method's name. The cell has 96 sites, on the lattice of r²SCAN in our DFT code, with one mean-value k-point, a cutoff of 500 eV and the PAW files H_GW, Hf_sv_GW, O_GW_new, P_GW and Si. Its charge has a uniform background, and its forces no correction for that. Each run began with a rough one in PBEsol, from neutral atoms, whose mismatch in charge can set off a BRMIX warning there. The form and spin that it starts from were the lowest at this charge in HSE06, in a search of many sites, shapes and spins in our DFT code, on an earlier build, in which this charge is stable for some Fermi levels. That leaves out states whose carrier spreads into the host's bands. Such a search misses a lower form in about 4% of cases. r²SCAN relaxed that start, and moved each light atom (H#2 and P#1) by ±0.02 Å along three axes. The other force constants began as the perfect supercell's in r²SCAN, with guessed springs for new bonds. Those that a local mode needs were then calculated, by further moves along it, until at least 95% of it lay along calculated moves. That analysis is by our own code. To compare methods, the screened hybrid HSE06 and the GGAs PBEsol and RPBE were each set to relax the defect in that cell, and to move it there along the highest of those modes, up to three (only the highest of a degenerate set), allowing for a small change in their shape. All keep that one lattice. Each method's own would change its values. A stretch's anharmonic levels solve Schrödinger's equation on r²SCAN's curve along that mode alone. That leaves out its coupling to bends, rotation and the neighbours' own motion, which matters most for H between two atoms or in a strong hydrogen bond. There is no dispersion term, spin–orbit coupling, temperature or zero-point expansion of the lattice.", "lab_check": "For modes of H, r²SCAN passed a check against 43 measured lines, mostly stretches, in Si, Ge, III–V and II–VI compounds and oxides. Taking the anharmonic fundamental where one is given, it was 3.3% off on average and 12% at worst, and its changes between defects in one host were 15% off, with the right sign in all 61 that were over 3%. Ten of those stretches have only a harmonic value, which was 5% too high on average. With the same anharmonic shifts, HSE06 was about 4% off (mostly too high), PBEsol 6% (mostly too low) and RPBE 3%. For modes of heavier atoms, r²SCAN passed a check against 45 measured lines in semiconductors, with none in an oxide. It found no mode for one. Its harmonic values of the rest were 2.0% off on average and 9% at worst, and its changes between defects in one host were 8% off, with the right sign in 269 of the 270 that were over 3%. HSE06 was about 2% off, and PBEsol and RPBE 3 to 4% too low. Over both H and heavier atoms, 45 isotope shifts were 4.6% off. Most of the measured lines were read in abstracts, reviews and tables, and no mode in a gap of the host's bands was among them.", "known_error": "In 95 defects in oxides, nitrides and other crystals with wide gaps, a cell of about twice this size changed local modes by 0.5% on average and 2.6% at most, but for one that relaxed otherwise. A 2×2×2 k-mesh changed those of about 120 defects by 0.2% on average and 3% at most. Harder PAW files at 950 eV changed 115 defects' modes by 0.5% on average and 7% at most. Moving every atom changed three defects' by at most 0.2%. A mode near a band's edge can count as local in one cell and not in another, and one can be missed if it's weakly localised, above all in a gap, or if it lies mostly on a displaced neighbour. Under 1,000 cm⁻¹ HSE06's values, which come from its forces, are now and then rough. ", "definitions": "A local mode here lies outside the perfect crystal's phonon bands (over 1% above their top, or in a gap and 2.5% clear of them), and has at least 30% of its kinetic energy on the light atoms and their neighbours. The defect's other atoms may have modes of their own, which are given apart, and only where they were calculated and lie over 2% above the bands. The point group is that of the atoms within about 3 Å of the defect, to 0.05 Å. Modes that it makes degenerate are given as one, at their mean, since the cell's shape and its k-points can split them, and can lower the point group too. Wavenumbers are harmonic unless they're called anharmonic, and are for each element's commonest isotope. Whether a mode shows in infrared absorption or Raman scattering isn't calculated. A light atom's force constants and own wavenumbers are with every other atom held, along its three principal axes, and aren't lines of a spectrum. Its quartiles are those of the wavenumbers among which its kinetic energy along that axis is shared once all atoms move. Inside the host's bands these are rough, since they rest mostly on the perfect crystal's force constants, and are no sharp lines. A small v is a vacancy.", "notes": ["In the search r²SCAN preferred a somewhat different structure, so in r²SCAN this one may be metastable."], "structure_in_r²SCAN": {"shape": "One P lies between the sites, with 3 O at 1.56 to 1.59 Å and 1 Si at 2.30 Å. One H lies between the sites, with 2 Si at 1.56 to 1.74 Å. A 4-fold site of Si is empty, 1.13 Å from the P and 3.91 Å from the H. Those two atoms are 2.89 Å apart.", "point_group": "C1", "atoms_Å": {"P#1": "0.000 0.000 0.000", "H#2": "-1.510 1.820 1.663", "Si#3": "-0.118 2.061 1.005", "O#4": "0.040 0.219 -1.548", "O#5": "-1.127 -0.946 0.589", "O#6": "1.235 -0.823 0.574", "Si#7": "-3.018 2.228 2.418"}, "largest_force_left_eV/Å": 0.009}, "electrons_in_r²SCAN": {"net_spin_μB": 0, "least_gap_within_one_spin_at_the_k_point_eV": 4.05, "energies_of_other_net_spins_above_it_unrelaxed_eV": {"2 μB": 4.33}}, "top_of_the_host's_phonon_bands_in_r²SCAN": "1117 cm⁻¹, from the force constants of a perfect cell of 180 sites. Those lack the long-range field of the longest longitudinal optical waves, which may lie higher, or in a gap. Without that field a gap among the optical bands can also close, and a mode in it then isn't listed.", "local_modes": [{"r²SCAN_wavenumber_cm⁻¹": 2059, "degeneracy": 1, "lies": "84% above the host's phonon bands", "motion": "It mainly stretches Si#3–H#2.", "shares_of_its_kinetic_energy": {"H#2": 0.97}, "moves_for_a_longest_of_1": {"H#2": "-0.91 -0.13 0.40"}, "changes_of_bonds_with_those_moves": {"H#2–Si#3": 1.01, "H#2–Si#7": -0.93}, "direction_of_H#2's_move": "66° from the c axis", "isotopes_in_r²SCAN": [{"change": "D in place of H at H#2", "wavenumber_cm⁻¹": 1480, "shift_cm⁻¹": -579.3, "ratio_of_H's_to_D's": 1.391}], "anharmonic_in_r²SCAN": {"fundamental_cm⁻¹": "not given, as the stretch pulls on the neighbours too hard for one coordinate to describe it, which makes its harmonic value rough too", "change_in_Si#3–H#2_in_Å_and_energy_in_eV": ["-0.324 1.190", "-0.162 0.241", "0.000 0.000", "0.162 0.189", "0.324 0.749", "0.486 1.785"]}, "by_method_cm⁻¹": {"r²SCAN": 2059, "HSE06": 2080, "PBEsol": 2006, "RPBE": 2022}, "methods'_range_as_%_of_their_mean": 3.6}, {"r²SCAN_wavenumber_cm⁻¹": 1390, "degeneracy": 1, "lies": "24% above the host's phonon bands", "motion": "H#2 moves across its bonds to Si#3 and Si#7: a bend, or wag.", "shares_of_its_kinetic_energy": {"H#2": 0.96}, "moves_for_a_longest_of_1": {"H#2": "0.41 -0.06 0.91"}, "direction_of_H#2's_move": "25° from the c axis", "isotopes_in_r²SCAN": [{"change": "D in place of H at H#2", "no_value": "It then mixes with other modes, or no longer counts as local."}], "by_method_cm⁻¹": {"r²SCAN": 1390, "HSE06": 1382, "PBEsol": 1298, "RPBE": 1337}, "methods'_range_as_%_of_their_mean": 6.8}], "light_atoms_in_r²SCAN": [{"atom": "H#2", "neighbours_Å": {"Si#3": 1.558, "Si#7": 1.735}, "angle_between_them_°": 157, "principal_axes": [{"axis": "-0.91 -0.13 0.40", "force_constant_eV/Å²": 15.3, "own_wavenumber_cm⁻¹": 2031, "quartiles_cm⁻¹": [2060, 2060, 2060]}, {"axis": "-0.41 0.06 -0.91", "force_constant_eV/Å²": 6.9, "own_wavenumber_cm⁻¹": 1365, "quartiles_cm⁻¹": [1390, 1390, 1390]}, {"axis": "-0.10 0.99 0.11", "force_constant_eV/Å²": 3.76, "own_wavenumber_cm⁻¹": 1007, "quartiles_cm⁻¹": [1060, 1060, 1060]}], "harmonic_zero_point_energy_saved_by_D_meV": 79}, {"atom": "P#1", "neighbours_Å": {"O#4": 1.563, "O#5": 1.584, "O#6": 1.592, "Si#3": 2.296}, "principal_axes": [{"axis": "-0.04 -0.44 0.90", "force_constant_eV/Å²": 60.2, "own_wavenumber_cm⁻¹": 727, "quartiles_cm⁻¹": [380, 570, 990]}, {"axis": "-1.00 0.00 -0.05", "force_constant_eV/Å²": 39.1, "own_wavenumber_cm⁻¹": 586, "quartiles_cm⁻¹": [290, 420, 860]}, {"axis": "-0.02 0.90 0.44", "force_constant_eV/Å²": 36.6, "own_wavenumber_cm⁻¹": 567, "quartiles_cm⁻¹": [260, 440, 670]}]}], "bonds_by_method_Å": {"H#2–Si#3": {"r²SCAN": 1.558, "HSE06": 1.553, "PBEsol": 1.582, "RPBE": 1.567}, "mean from P#1 to O#4, O#5 and O#6": {"r²SCAN": 1.58, "HSE06": 1.578, "PBEsol": 1.593, "RPBE": 1.593}}, "host_crystal": {"primitive_cell_Å": ["3.2906 3.2906 2.9854", "-3.2906 -3.2906 2.9854", "3.2906 -3.2906 -2.9854"], "supercell_matrices": {"96 sites": [[-2, 0, 0], [0, 0, -2], [-2, -2, -2]]}}, "run_times": ["r²SCAN relaxation, force constants and local modes, in VASP, in the small cell (97 atoms): 6,561 s on 16 vCPUs (AMD EPYC).", "HSE06 relaxation and displacements, in VASP, in the small cell (97 atoms): 4,498 s on 32 vCPUs (AMD EPYC).", "PBEsol relaxation and displacements, in VASP, in the small cell (97 atoms): 879 s on 16 vCPUs (AMD EPYC).", "RPBE relaxation and displacements, in VASP, in the small cell (97 atoms): 1,345 s on 16 vCPUs (AMD EPYC).", "r²SCAN single point at another spin, in VASP, in the small cell (97 atoms): 242 s on 16 vCPUs (AMD EPYC)."]}